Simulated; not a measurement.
{"formula": "Hf2NiSn", "space_group": "P2_1/m", "property": "Bader charges", "method": {"name": "r²SCAN, with Bader's analysis of the density", "program": "our DFT code", "known_error": "In our tests on over 100 crystals, our DFT code's and VASP's mean charges of an element differed by 0.01 e in the median, and by about 0.3 e at most, in perchlorates, where our DFT code's match a calculation with all the electrons."}, "notes": ["Sites are numbered by element in the order of the structure's list, and are given only where an element's atoms differ by 0.05 e or more.", "A Bader charge is not an oxidation state: in a salt it's usually smaller, and in an alloy it also counts how the atoms share the space.", "Our own script averages the atoms' charges, and gives any maximum of the density on a bond between two like atoms of a non-metal or metalloid to those atoms.", "Electrons between the atoms, as in an electride, count as an atom's unless the density has a maximum there.", "The values leave out spin–orbit coupling."], "values": {"mean_charges_e": {"Hf": 1.45, "Ni": -1.67, "Sn": -1.24}, "charges_of_unlike_sites_e": {"Hf1": 1.42, "Hf2": 1.49}, "mean_basin_volumes_Å3": {"Hf": 15.7, "Ni": 19.5, "Sn": 26.8}}, "structure": {"cell": {"a": 5.64, "b": 3.702, "c": 7.809, "beta": 107.5}, "sites": [["Hf", "2e", 0.1665, 0.25, 0.4023], ["Hf", "2e", 0.7525, 0.25, 0.947], ["Ni", "2e", 0.1201, 0.25, 0.8], ["Sn", "2e", 0.6164, 0.25, 0.2929]], "relaxed_in": "r²SCAN", "starting_structure": "a guess, made by putting other elements into a known structure and scaling its cell"}, "ground_state": {"method": "r²SCAN", "program": "our DFT code", "energy_above_hull_meV_per_atom": 140, "magnetic_order": "none"}, "run_times": {"this_property": ["Our DFT code, r²SCAN single point with Bader charges (8 atoms, 560 k-points): 40 s on 16 vCPUs (Intel Xeon)."]}}